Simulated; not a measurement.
{"material": "P-31c Ti₆O(0001) on Pnma SrCO₃(100)", "family": "metals on semiconductors and insulators", "design": {"substrate": "SrCO3", "film": "Ti6O", "fit": 1}, "method": "One abrupt interface between two stoichiometric slabs in vacuum, at 0 K, with the film strained to the substrate. Indices are on the axes of each space group's standard setting. Each crystal was relaxed beforehand in r²SCAN+rVV10 in VASP. The learned potential PET-MAD ranked its faces and endings, and with D3 chose the arrangement, and but for magnetic metals and some other magnets set the film's thinning and inner displacements and each slab's far face, which DFT holds as they are. r²SCAN+rVV10 in our DFT code (PAW, 480 eV, dipole correction) relaxed up to 6 Å on each side of the interface, and the same atoms of each slab alone, for up to three pairs of endings. The values are those of the pair with the highest work of separation less the cost of its two cuts, which is the potential's less what the bare slabs gain in DFT. Band edges are those of the unstrained bulk crystals in HSE06, plus any spin–orbit shift from r²SCAN in VASP, lined up by the atoms' potentials in each slab's middle, and followed to the interface along any field there.", "check_against_measurements": {"summary": "The barriers were compared with published measurements on 249 pairs, whatever face was measured and with a pair's two barriers related by its measured gap, and were 0.45 eV off for electrons and 0.53 for holes (root mean square), with the largest misses on wide gaps. Their differences between two substrates under one metal beat predicting none, though for electrons only narrowly without the gaps of over 5 eV, but those between two metals on one substrate didn't: they were 0.44 eV off against 0.38, though 70% of those measured at 0.2 eV or more had the right sign. The works were compared with those of 62 pairs, mostly from liquid drops on ceramics or glass and then raised by 28% (the median by which the solid metals' calculated surface energies exceed their liquids' measured surface tensions), and were 0.76 J/m² too high on average, most of all on nitrides, SiC and diamond, and their differences were worse than predicting none (1.04 against 0.54 J/m²). The dipole is unchecked. Where two metals' barriers were calculated to differ by 0.65 eV or more, the measured difference was typically a third of that, so a ranking of metals is the calculation's, and may not hold in real contacts. The 25 electron barriers that were calculated at 0.6 eV or less, with 1.5 eV or more for holes, were 0.5 eV too low on average. About a fifth of the library was added after this comparison: most of its magnets, ordered alloys and semimetals, every crystal of over 24 atoms, and those with Pr, Nd or a noble gas. Eleven electron barriers with those metals, seven of them Cr's, were then 0.77 eV off, or 0.43 without Cr on BN, which was 2.2 eV too low. Three more were stopped unfinished.", "properties": {"electron barrier": {"bar": "missed, with an error in a change of substrate of 0.63 eV, against a bar of 0.40 and 1.31 for predicting no change", "least_change_taken_as_resolved": "0.65 eV"}, "hole barrier": {"bar": "missed, with an error in a change of substrate of 0.80 eV, against a bar of 0.40 and 1.71 for predicting no change", "least_change_taken_as_resolved": "0.8 eV"}}, "failed": {"a barrier's change between two metals on one substrate": "an error of 0.44 eV, against a bar of 0.40 and 0.38 for predicting no change", "work of separation": "an error in a change of 1.04 J/m², against a bar of 0.45 and 0.54 for predicting no change"}}, "known_limit": "Against measurements of liquid metals on crystals with a gap, this method's works of separation did worse than predicting no change. They are those of ideal, clean faces, and can be many times the measured ones, above all on diamond, SiC and nitrides.", "warnings": ["Nothing tests how far the two crystals would react in time, or whether this interface could be grown. Other faces, endings or oxygen contents can give very different values."], "caution": "Some of these results are doubtful; see the notes after them.", "substrate": {"formula": "SrCO3", "space_group": "Pnma", "lattice_lengths_A": [5.914, 5.107, 8.407], "face": "(100)", "cells_in_the_ending": 1, "outer_planes_before_relaxing": "CO₃, Sr₂ at 1.0 Å, CO₃ at 1.9 Å, CO₃ at 3.0 Å", "on_the_relaxed_bare_face": "each element's outermost atom lies at a depth of 0.0 Å for C, 0.0 Å for O and 0.8 Å for Sr", "hse06_gap_eV": 6.4, "r2scan_rvv10_gap_without_spin_orbit_coupling_eV": 5.05, "spin_orbit_coupling_included": true, "bare_ionisation_energy_eV": 7.28, "bare_electron_affinity_eV": 0.88}, "film": {"formula": "Ti6O", "space_group": "P-31c", "lattice_lengths_A": [5.097, 5.097, 9.437], "face": "(0001)", "cells_in_the_ending": 1, "outer_planes_before_relaxing": "Ti₃, Ti₃ at 2.2 Å", "on_the_relaxed_bare_face": "each element's outermost atom lies at a depth of 0.0 Å for Ti and 3.5 Å for O", "note": "The lattice lengths are the unstrained crystal's, and the bare levels the strained film's.", "bare_work_function_eV": 4.76}, "fit": "2 cells of Ti₆O(0001) on 1 of SrCO₃(100), with [11-20] along [010], in 42.9 Å² and 112 atoms; the film is strained by +0.2% and −4.8% in the plane and +1.1% along its normal", "values": {"electron_barrier_eV": 1.55, "hole_barrier_eV": 4.85, "work_of_separation_J_per_m2": 2.41, "shortest_distance_across_A": 1.94, "interface_dipole_eV": 2.33}, "standard_errors": {}, "definitions": {"electron_barrier_eV": "The substrate's conduction edge less the Fermi level.", "hole_barrier_eV": "The Fermi level less the substrate's valence edge.", "work_of_separation_J_per_m2": "The energy to part the interface into two relaxed slabs, with the film still strained.", "shortest_distance_across_A": "The shortest distance between an atom of the substrate and one of the film.", "interface_dipole_eV": "How far joining raises the film's levels against the substrate's, from where a common vacuum level puts them."}, "search": ["the learned potential PET-MAD, with D3's dispersion, relaxed 32 placings of 2 pairs of endings, and has a work of separation of 2.67 J/m² for this one", "SrCO₃ ends, before relaxing and in one cell of its face, in CO₃, Sr₂ at 1.0 Å, CO₃ at 1.9 Å, CO₃ at 3.0 Å", "Ti₆O ends, before relaxing and in one cell of its face, in Ti₃, Ti₃ at 2.2 Å"], "other_endings": ["in the same DFT with Ti₆O ending in O, Ti₃ at 1.2 Å, which ranks 1.07 J/m² behind: electron barrier 1.94 eV, hole barrier 4.46 eV, dipole +1.33 eV and work of separation 1.37 J/m², with a bare work function of 4.15 eV for Ti₆O and Ti–O nearest across (its joined cell's furthest atom, of C, moved 0.55 Å)"], "bonding": "shortest distance across 1.94 Å (Ti–O, the film's atom first); contacts within 1.17 times their covalent radii and 0.7 Å of both atoms' shortest: Ti–O 16.3 per nm² at 1.94–2.35 Å, Ti–C 7.0 per nm² at 2.08–2.26 Å, Ti–Sr 2.3 per nm² at 3.75 Å", "structure": {"cell_A": [[5.107, 0.0, 0.0], [0.0, 8.407, 0.0], [0.0, 0.0, 48.0]], "symbols": "C O O O Sr Sr O O O C C O O O Sr Sr O O O C C O O O Sr Sr O O O C C O O O Sr Sr O O O C C O O O Sr Sr O O O C C O O O Sr Sr O O O C C O O O Sr Sr O O O C O Ti Ti Ti Ti Ti Ti O Ti Ti Ti Ti Ti Ti O Ti Ti Ti Ti Ti Ti O Ti Ti Ti Ti Ti Ti O Ti Ti Ti Ti Ti Ti O Ti Ti Ti Ti Ti Ti", "substrate_atoms": 70, "positions_from_the_learned_potential_A": [[1.28, 2.13, 6.71], [0.17, 2.79, 6.75], [2.39, 2.79, 6.78], [1.28, 0.85, 6.71], [1.28, 4.83, 7.73], [3.83, 0.88, 7.55], [3.83, 5.0, 8.51], [4.94, 6.92, 8.43], [2.72, 6.92, 8.42], [3.83, 6.29, 8.48], [1.28, 2.18, 9.65], [0.16, 1.54, 9.63], [2.39, 1.54, 9.64], [1.28, 3.46, 9.75], [1.28, 7.73, 10.47], [3.83, 3.51, 10.62], [3.83, 7.68, 11.41], [4.94, 5.75, 11.48], [2.72, 5.75, 11.48], [3.83, 6.4, 11.48], [1.28, 2.03, 12.56], [0.16, 2.68, 12.56], [2.4, 2.68, 12.56], [1.28, 0.74, 12.62], [1.28, 4.91, 13.47], [3.83, 0.7, 13.56], [3.83, 4.94, 14.41], [4.95, 6.88, 14.47], [2.71, 6.88, 14.47], [3.83, 6.23, 14.47], [1.28, 2.18, 15.52], [0.16, 1.53, 15.52], [2.4, 1.53, 15.52], [1.28, 3.46, 15.58], [1.28, 7.7, 16.43], [3.83, 3.5, 16.51], [3.83, 7.67, 17.36], [4.95, 5.73, 17.42], [2.71, 5.73, 17.42], [3.83, 6.38, 17.43], [1.28, 2.03, 18.48], [0.16, 2.68, 18.48], [2.4, 2.68, 18.48], [1.28, 0.74, 18.54], [1.28, 4.91, 19.39], [3.83, 0.7, 19.47], [3.83, 4.94, 20.32], [4.95, 6.88, 20.38], [2.71, 6.88, 20.38], [3.83, 6.23, 20.38], [1.27, 2.18, 21.5], [0.16, 1.53, 21.51], [2.39, 1.53, 21.51], [1.28, 3.46, 21.56], [1.28, 7.7, 22.27], [3.82, 3.51, 22.35], [3.84, 7.64, 23.26], [4.93, 5.71, 23.33], [2.71, 5.74, 23.49], [3.83, 6.37, 23.38], [1.3, 2.06, 24.45], [0.18, 2.7, 24.46], [2.4, 2.71, 24.46], [1.3, 0.77, 24.48], [1.18, 4.92, 25.23], [3.87, 0.73, 25.2], [3.86, 3.87, 27.48], [4.63, 6.62, 26.2], [2.34, 6.56, 26.9], [3.7, 7.07, 27.05], [3.62, 3.95, 41.29], [4.43, 5.34, 40.23], [4.45, 2.56, 40.25], [1.98, 3.96, 40.29], [0.34, 3.95, 38.04], [0.33, 6.77, 38.02], [2.84, 5.35, 37.97], [1.13, 5.36, 36.78], [1.9, 3.95, 35.51], [1.92, 6.77, 35.52], [4.53, 5.34, 35.57], [2.94, 5.36, 33.28], [2.93, 2.53, 33.28], [0.32, 3.95, 33.21], [3.72, 3.96, 32.01], [4.44, 5.41, 30.72], [4.49, 2.53, 30.79], [2.02, 3.95, 30.82], [0.32, 3.96, 28.63], [0.44, 6.75, 28.14], [2.92, 5.32, 28.42], [1.06, 8.16, 41.29], [1.88, 1.14, 40.23], [1.9, 6.77, 40.25], [4.53, 8.17, 40.29], [2.89, 8.15, 38.04], [2.88, 2.57, 38.02], [0.28, 1.15, 37.97], [3.68, 1.15, 36.78], [4.45, 8.15, 35.51], [4.48, 2.56, 35.52], [1.97, 1.14, 35.57], [0.38, 1.15, 33.3], [0.38, 6.72, 33.27], [2.86, 8.13, 33.22], [1.16, 8.14, 32.02], [1.94, 1.17, 30.83], [1.85, 6.71, 30.71], [4.55, 8.14, 30.84], [2.93, 8.15, 28.57], [2.89, 2.55, 28.53], [0.38, 1.08, 28.69]], "relaxed_positions_A": [[1.28, 2.13, 6.71], [0.17, 2.79, 6.75], [2.39, 2.79, 6.78], [1.28, 0.85, 6.71], [1.28, 4.83, 7.73], [3.83, 0.88, 7.55], [3.83, 5.0, 8.51], [4.94, 6.92, 8.43], [2.72, 6.92, 8.42], [3.83, 6.29, 8.48], [1.28, 2.18, 9.65], [0.16, 1.54, 9.63], [2.39, 1.54, 9.64], [1.28, 3.46, 9.75], [1.28, 7.73, 10.47], [3.83, 3.51, 10.62], [3.83, 7.68, 11.41], [4.94, 5.75, 11.48], [2.72, 5.75, 11.48], [3.83, 6.4, 11.48], [1.28, 2.03, 12.56], [0.16, 2.68, 12.56], [2.4, 2.68, 12.56], [1.28, 0.74, 12.62], [1.28, 4.91, 13.47], [3.83, 0.7, 13.56], [3.83, 4.94, 14.41], [4.95, 6.88, 14.47], [2.71, 6.88, 14.47], [3.83, 6.23, 14.47], [1.28, 2.18, 15.52], [0.16, 1.53, 15.52], [2.4, 1.53, 15.52], [1.28, 3.46, 15.58], [1.28, 7.7, 16.43], [3.83, 3.5, 16.51], [3.83, 7.67, 17.36], [4.95, 5.73, 17.42], [2.71, 5.73, 17.42], [3.83, 6.38, 17.43], [1.28, 2.03, 18.48], [0.16, 2.68, 18.48], [2.4, 2.68, 18.48], [1.28, 0.74, 18.54], [1.28, 4.91, 19.39], [3.83, 0.7, 19.47], [3.83, 4.94, 20.32], [4.95, 6.88, 20.38], [2.71, 6.88, 20.38], [3.83, 6.23, 20.38], [1.27, 2.17, 21.44], [0.15, 1.53, 21.44], [2.38, 1.52, 21.43], [1.27, 3.46, 21.49], [1.27, 7.69, 22.35], [3.81, 3.49, 22.43], [3.83, 7.64, 23.23], [4.92, 5.7, 23.31], [2.7, 5.74, 23.5], [3.82, 6.36, 23.38], [1.29, 2.04, 24.39], [0.17, 2.67, 24.39], [2.39, 2.7, 24.42], [1.31, 0.75, 24.41], [1.14, 4.89, 25.33], [3.87, 0.69, 25.31], [3.92, 3.96, 27.44], [4.65, 6.73, 26.1], [2.4, 6.71, 26.89], [3.77, 7.01, 27.11], [3.64, 4.01, 41.3], [4.46, 5.4, 40.25], [4.48, 2.62, 40.26], [2.0, 4.02, 40.31], [0.36, 4.01, 38.05], [0.36, 6.83, 38.03], [2.86, 5.41, 37.98], [1.15, 5.41, 36.79], [1.93, 4.0, 35.52], [1.95, 6.82, 35.53], [4.55, 5.4, 35.58], [2.98, 5.43, 33.3], [2.95, 2.58, 33.3], [0.33, 4.0, 33.23], [3.75, 4.01, 32.02], [4.44, 5.48, 30.72], [4.46, 2.57, 30.76], [2.06, 3.99, 30.82], [0.34, 3.98, 28.63], [0.5, 6.84, 28.06], [2.92, 5.35, 28.39], [1.09, 8.21, 41.3], [1.9, 1.19, 40.25], [1.92, 6.82, 40.26], [4.56, 8.22, 40.31], [2.92, 8.21, 38.05], [2.91, 2.63, 38.03], [0.31, 1.21, 37.98], [3.7, 1.21, 36.79], [4.48, 8.21, 35.52], [4.5, 2.62, 35.53], [2.0, 1.2, 35.58], [0.42, 1.21, 33.32], [0.41, 6.77, 33.29], [2.89, 8.19, 33.24], [1.2, 8.19, 32.03], [1.95, 1.25, 30.79], [1.86, 6.74, 30.68], [4.62, 8.18, 30.82], [2.94, 8.23, 28.59], [2.9, 2.59, 28.43], [0.39, 1.13, 28.65]], "largest_force_eV_per_A": 0.049}, "notes_on_the_results": {"warnings": ["The joined cell has rearranged, moving an atom of O in SrCO₃ by 1.6 Å, and another search could end elsewhere.", "The crystals have begun to react or mix, and the values include that. These atoms have lost at least half of their shortest bonds to their own crystal, and are bonded to the other: 1 O of SrCO₃ (from C to Ti)."]}, "run_times": ["structure search with the learned potential PET-MAD and D3 (112 atoms): 707 s on 16 vCPUs (AMD EPYC).", "r²SCAN+rVV10 potentials and edges of a bulk crystal in our DFT code (20 atoms): 7 s on 16 vCPUs (AMD EPYC).", "HSE06 band edges of a bulk crystal in our DFT code (20 atoms): 9 s on 16 vCPUs (AMD EPYC).", "r²SCAN+rVV10 relaxation of a slab in our DFT code, 5 runs (42 to 112 atoms): 53 to 527 s each on 16 vCPUs (AMD EPYC, Intel Xeon).", "r²SCAN+rVV10 single point of a slab in our DFT code, 5 runs (42 to 112 atoms): 58 to 240 s each on 16 vCPUs (Intel Xeon)."]}